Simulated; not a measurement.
{"material": "Pm-3m NbIr₃(100) on Fm-3m CdO(100)", "family": "metals on semiconductors and insulators", "design": {"substrate": "CdO", "film": "NbIr3", "fit": 1}, "method": "One abrupt interface between two stoichiometric slabs in vacuum, at 0 K, with the film strained to the substrate. Indices are on the axes of each space group's standard setting. Each crystal was relaxed beforehand in r²SCAN+rVV10 in VASP. The learned potential PET-MAD ranked its faces and endings, and with D3 chose the arrangement, and but for magnetic metals and some other magnets set the film's thinning and inner displacements and each slab's far face, which DFT holds as they are. r²SCAN+rVV10 in our DFT code (PAW, 480 eV, dipole correction) relaxed up to 6 Å on each side of the interface, and the same atoms of each slab alone, for up to three pairs of endings. The values are those of the pair with the highest work of separation less the cost of its two cuts, which is the potential's less what the bare slabs gain in DFT. Band edges are those of the unstrained bulk crystals in HSE06, plus any spin–orbit shift from r²SCAN in VASP, lined up by the atoms' potentials in each slab's middle, and followed to the interface along any field there.", "check_against_measurements": {"summary": "The barriers were compared with published measurements on 249 pairs, whatever face was measured and with a pair's two barriers related by its measured gap, and were 0.45 eV off for electrons and 0.53 for holes (root mean square), with the largest misses on wide gaps. Their differences between two substrates under one metal beat predicting none, though for electrons only narrowly without the gaps of over 5 eV, but those between two metals on one substrate didn't: they were 0.44 eV off against 0.38, though 70% of those measured at 0.2 eV or more had the right sign. The works were compared with those of 62 pairs, mostly from liquid drops on ceramics or glass and then raised by 28% (the median by which the solid metals' calculated surface energies exceed their liquids' measured surface tensions), and were 0.76 J/m² too high on average, most of all on nitrides, SiC and diamond, and their differences were worse than predicting none (1.04 against 0.54 J/m²). The dipole is unchecked. Where two metals' barriers were calculated to differ by 0.65 eV or more, the measured difference was typically a third of that, so a ranking of metals is the calculation's, and may not hold in real contacts. The 25 electron barriers that were calculated at 0.6 eV or less, with 1.5 eV or more for holes, were 0.5 eV too low on average. About a fifth of the library was added after this comparison: most of its magnets, ordered alloys and semimetals, every crystal of over 24 atoms, and those with Pr, Nd or a noble gas. Eleven electron barriers with those metals, seven of them Cr's, were then 0.77 eV off, or 0.43 without Cr on BN, which was 2.2 eV too low. Three more were stopped unfinished.", "properties": {"electron barrier": {"bar": "missed, with an error in a change of substrate of 0.63 eV, against a bar of 0.40 and 1.31 for predicting no change", "least_change_taken_as_resolved": "0.65 eV"}, "hole barrier": {"bar": "missed, with an error in a change of substrate of 0.80 eV, against a bar of 0.40 and 1.71 for predicting no change", "least_change_taken_as_resolved": "0.8 eV"}}, "failed": {"a barrier's change between two metals on one substrate": "an error of 0.44 eV, against a bar of 0.40 and 0.38 for predicting no change", "work of separation": "an error in a change of 1.04 J/m², against a bar of 0.45 and 0.54 for predicting no change"}}, "known_limit": "Against measurements of liquid metals on crystals with a gap, this method's works of separation did worse than predicting no change. They are those of ideal, clean faces, and can be many times the measured ones, above all on diamond, SiC and nitrides. Our DFT code often warns that a k-mesh, which is shifted off Γ, lacks the crystal's symmetry. For 107 bulk crystals with that warning, the HSE06 gaps were within 0.1 eV of VASP's. Its effect on the slabs is untested.", "warnings": ["Nothing tests how far the two crystals would react in time, or whether this interface could be grown. Other faces, endings or oxygen contents can give very different values."], "caution": "Some of these results are doubtful; see the notes after them.", "substrate": {"formula": "CdO", "space_group": "Fm-3m", "lattice_lengths_A": [4.706, 4.706, 4.706], "face": "(100)", "cells_in_the_ending": 1, "outer_planes_before_relaxing": "CdO, CdO at 2.4 Å", "on_the_relaxed_bare_face": "each element's outermost atom lies at a depth of 0.0 Å for O and 0.0 Å for Cd", "hse06_gap_eV": 0.88, "r2scan_rvv10_gap_without_spin_orbit_coupling_eV": 0.06, "spin_orbit_coupling_included": true, "bare_ionisation_energy_eV": 5.72, "bare_electron_affinity_eV": 4.84}, "film": {"formula": "NbIr3", "space_group": "Pm-3m", "lattice_lengths_A": [3.888, 3.888, 3.888], "face": "(100)", "cells_in_the_ending": 1, "outer_planes_before_relaxing": "NbIr, Ir₂ at 1.9 Å", "on_the_relaxed_bare_face": "each element's outermost atom lies at a depth of 0.0 Å for Nb and 0.1 Å for Ir", "note": "The lattice lengths are the unstrained crystal's, and the bare levels the strained film's.", "bare_work_function_eV": 5.0}, "fit": "4 cells of NbIr₃(100) on 5 of CdO(100), with [001] along [01-3], in 55.4 Å² and 148 atoms; the film is strained by −4.3% and −4.3% in the plane and +3.1% along its normal", "values": {"electron_barrier_eV": -1.39, "hole_barrier_eV": 2.26, "work_of_separation_J_per_m2": 2.4, "shortest_distance_across_A": 1.93, "interface_dipole_eV": 1.55}, "standard_errors": {"electron_barrier_eV": 1.39, "hole_barrier_eV": 1.39, "interface_dipole_eV": 1.39}, "definitions": {"electron_barrier_eV": "The substrate's conduction edge less the Fermi level.", "hole_barrier_eV": "The Fermi level less the substrate's valence edge.", "work_of_separation_J_per_m2": "The energy to part the interface into two relaxed slabs, with the film still strained.", "shortest_distance_across_A": "The shortest distance between an atom of the substrate and one of the film.", "interface_dipole_eV": "How far joining raises the film's levels against the substrate's, from where a common vacuum level puts them.", "standard_errors": "Rough allowances for tied endings, a field in a slab, charge in r²SCAN's bands or a semimetal's gap on the k-mesh. They aren't statistical, and leave out the method's own error."}, "search": ["the learned potential PET-MAD, with D3's dispersion, relaxed 32 placings of 2 pairs of endings, and has a work of separation of 2.83 J/m² for this one", "CdO ends, before relaxing and in one cell of its face, in CdO, CdO at 2.4 Å", "NbIr₃ ends, before relaxing and in one cell of its face, in NbIr, Ir₂ at 1.9 Å"], "other_endings": ["in the same DFT with NbIr₃ ending in Ir₂, NbIr at 1.9 Å, which ranks 0.65 J/m² behind: electron barrier −0.86 eV, hole barrier 1.74 eV, dipole +1.11 eV and work of separation 1.77 J/m², with a bare work function of 5.09 eV for NbIr₃ and Ir–O nearest across (its joined cell's furthest atom, of O, moved 0.32 Å; less sure, for charge in r²SCAN's own bands and a negative barrier)"], "bonding": "shortest distance across 1.93 Å (Nb–O, the film's atom first); contacts within 1.17 times their covalent radii and 0.7 Å of both atoms' shortest: Nb–O 7.2 per nm² at 1.93 Å, Ir–Cd 9.0 per nm² at 2.88–3.06 Å", "structure": {"cell_A": [[3.327, 6.655, 0.0], [-6.655, 3.327, 0.0], [0.0, 0.0, 48.0]], "symbols": "Cd O Cd O Cd O Cd O Cd O Cd O Cd O Cd O Cd O Cd O Cd O Cd O Cd O Cd O Cd O Cd O Cd O Cd O Cd O Cd O Cd O Cd O Cd O Cd O Cd O Cd O Cd O Cd O Cd O Cd O Cd O Cd O Cd O Cd O Cd O Cd O Cd O Cd O Cd O Cd O Cd O Cd O Cd O Cd O Cd O Cd O Cd O Cd O Cd O Cd O Ir Ir Nb Ir Ir Ir Nb Ir Ir Ir Nb Ir Ir Ir Nb Ir Ir Ir Nb Ir Ir Ir Nb Ir Ir Ir Nb Ir Ir Ir Nb Ir Ir Ir Nb Ir Ir Ir Nb Ir Ir Ir Nb Ir Ir Ir Nb Ir", "substrate_atoms": 100, "positions_from_the_learned_potential_A": [[-1.66, 4.99, 7.23], [-3.33, 3.33, 7.22], [-3.33, 3.33, 9.56], [-1.67, 4.99, 9.57], [-1.66, 4.99, 11.9], [-3.33, 3.33, 11.9], [-3.33, 3.33, 14.25], [-1.66, 4.99, 14.25], [-1.66, 4.99, 16.6], [-3.33, 3.33, 16.6], [-3.33, 3.33, 18.95], [-1.66, 4.99, 18.95], [-1.66, 4.99, 21.31], [-3.33, 3.33, 21.31], [-3.33, 3.33, 23.66], [-1.66, 4.99, 23.66], [-1.72, 4.99, 25.94], [-3.39, 3.29, 26.1], [-3.69, 2.85, 28.33], [-2.46, 4.59, 28.68], [-1.66, 8.32, 7.23], [-3.33, 6.65, 7.22], [-3.33, 6.65, 9.56], [-1.67, 8.32, 9.57], [-1.66, 8.32, 11.9], [-3.33, 6.65, 11.9], [-3.33, 6.65, 14.25], [-1.66, 8.32, 14.25], [-1.66, 8.32, 16.6], [-3.33, 6.65, 16.6], [-3.33, 6.65, 18.95], [-1.66, 8.32, 18.95], [-1.66, 8.32, 21.31], [-3.33, 6.65, 21.31], [-3.33, 6.65, 23.66], [-1.66, 8.32, 23.66], [-1.66, 8.27, 25.94], [-3.33, 6.65, 26.13], [-3.33, 6.66, 28.4], [-1.26, 7.52, 28.68], [-4.99, 4.99, 7.23], [-3.33, 9.98, 7.22], [3.32, 6.65, 9.56], [-5.0, 4.99, 9.57], [-4.99, 4.99, 11.9], [0.0, 0.0, 11.9], [0.0, 0.0, 14.25], [-4.99, 4.99, 14.25], [-4.99, 4.99, 16.6], [0.0, 0.0, 16.6], [0.0, 0.0, 18.95], [-4.99, 4.99, 18.95], [-4.99, 4.99, 21.31], [0.0, 0.0, 21.31], [0.0, 0.0, 23.66], [-4.99, 4.99, 23.66], [-4.99, 5.04, 25.94], [-6.6, 3.37, 26.1], [-6.3, 3.8, 28.34], [-5.39, 5.78, 28.68], [1.66, 4.99, 7.23], [-0.0, 3.33, 7.22], [-0.0, 3.33, 9.56], [1.66, 4.99, 9.57], [1.66, 4.99, 11.9], [-0.0, 3.33, 11.9], [-0.0, 3.33, 14.25], [1.66, 4.99, 14.25], [1.66, 4.99, 16.6], [-0.0, 3.33, 16.6], [-0.0, 3.33, 18.95], [1.66, 4.99, 18.95], [1.66, 4.99, 21.31], [-0.0, 3.33, 21.31], [-0.0, 3.33, 23.66], [1.66, 4.99, 23.66], [1.72, 4.99, 25.94], [-0.04, 3.39, 26.1], [-0.47, 3.68, 28.34], [2.46, 5.39, 28.68], [-1.66, 1.66, 7.23], [-0.0, 6.65, 7.22], [-0.0, 6.65, 9.56], [-1.67, 1.66, 9.57], [-1.66, 1.66, 11.9], [-0.0, 6.65, 11.9], [-0.0, 6.65, 14.25], [-1.66, 1.66, 14.25], [-1.66, 1.66, 16.6], [-0.0, 6.65, 16.6], [-0.0, 6.65, 18.95], [-1.66, 1.66, 18.95], [-1.66, 1.66, 21.31], [-0.0, 6.65, 21.31], [-0.0, 6.65, 23.66], [-1.66, 1.66, 23.66], [-1.66, 1.66, 25.97], [0.04, 6.6, 26.1], [0.48, 6.29, 28.33], [-1.67, 1.66, 28.56], [-3.33, 2.49, 40.77], [0.83, 6.65, 40.78], [-0.83, 7.48, 38.89], [-1.66, 1.66, 38.84], [-3.33, 2.49, 36.84], [0.83, 6.65, 36.84], [-0.82, 7.49, 34.84], [-1.66, 1.66, 34.82], [-3.31, 2.48, 32.8], [0.84, 6.67, 32.79], [-0.96, 7.48, 30.64], [-1.67, 1.66, 30.78], [-1.66, 5.82, 40.77], [-0.83, 3.33, 40.78], [-2.5, 4.16, 38.89], [0.0, 4.99, 38.84], [-1.67, 5.82, 36.84], [-0.83, 3.33, 36.84], [-2.49, 4.15, 34.84], [-0.0, 4.99, 34.85], [-1.64, 5.81, 32.9], [-0.84, 3.31, 32.8], [-2.5, 4.29, 30.64], [-0.0, 4.99, 30.89], [0.0, 0.83, 40.77], [-2.49, 8.32, 40.78], [2.5, 5.82, 38.89], [-4.99, 3.33, 38.84], [-0.0, 0.83, 36.84], [-2.5, 8.32, 36.84], [2.49, 5.83, 34.84], [-4.99, 3.33, 34.85], [-0.01, 0.84, 32.8], [-2.48, 8.34, 32.9], [2.5, 5.7, 30.65], [-4.99, 3.32, 30.89], [1.67, 4.16, 40.77], [-4.16, 4.99, 40.78], [0.83, 2.49, 38.89], [-3.33, 6.65, 38.84], [1.66, 4.16, 36.84], [-4.16, 4.99, 36.84], [0.82, 2.49, 34.84], [-3.33, 6.65, 34.86], [1.64, 4.17, 32.9], [-4.17, 4.96, 32.9], [0.96, 2.5, 30.65], [-3.32, 6.65, 31.12]], "relaxed_positions_A": [[-1.66, 4.99, 7.23], [-3.33, 3.33, 7.22], [-3.33, 3.33, 9.56], [-1.67, 4.99, 9.57], [-1.66, 4.99, 11.9], [-3.33, 3.33, 11.9], [-3.33, 3.33, 14.25], [-1.66, 4.99, 14.25], [-1.66, 4.99, 16.6], [-3.33, 3.33, 16.6], [-3.33, 3.33, 18.95], [-1.66, 4.99, 18.95], [-1.66, 4.99, 21.31], [-3.33, 3.33, 21.31], [-3.33, 3.33, 23.66], [-1.66, 4.99, 23.66], [-1.7, 4.98, 25.95], [-3.39, 3.36, 26.12], [-3.66, 2.81, 28.39], [-2.52, 4.64, 28.94], [-1.66, 8.32, 7.23], [-3.33, 6.65, 7.22], [-3.33, 6.65, 9.56], [-1.67, 8.32, 9.57], [-1.66, 8.32, 11.9], [-3.33, 6.65, 11.9], [-3.33, 6.65, 14.25], [-1.66, 8.32, 14.25], [-1.66, 8.32, 16.6], [-3.33, 6.65, 16.6], [-3.33, 6.65, 18.95], [-1.66, 8.32, 18.95], [-1.66, 8.32, 21.31], [-3.33, 6.65, 21.31], [-3.33, 6.65, 23.66], [-1.66, 8.32, 23.66], [-1.65, 8.28, 25.95], [-3.33, 6.65, 26.16], [-3.33, 6.65, 28.41], [-1.31, 7.46, 28.94], [-4.99, 4.99, 7.23], [-3.33, 9.98, 7.22], [3.32, 6.65, 9.56], [-5.0, 4.99, 9.57], [-4.99, 4.99, 11.9], [0.0, 0.0, 11.9], [0.0, 0.0, 14.25], [-4.99, 4.99, 14.25], [-4.99, 4.99, 16.6], [0.0, 0.0, 16.6], [0.0, 0.0, 18.95], [-4.99, 4.99, 18.95], [-4.99, 4.99, 21.31], [0.0, 0.0, 21.31], [0.0, 0.0, 23.66], [-4.99, 4.99, 23.66], [-5.0, 5.03, 25.95], [-6.59, 3.3, 26.12], [-6.33, 3.85, 28.39], [-5.34, 5.85, 28.93], [1.66, 4.99, 7.23], [-0.0, 3.33, 7.22], [-0.0, 3.33, 9.56], [1.66, 4.99, 9.57], [1.66, 4.99, 11.9], [0.0, 3.33, 11.9], [0.0, 3.33, 14.25], [1.66, 4.99, 14.25], [1.66, 4.99, 16.6], [0.0, 3.33, 16.6], [0.0, 3.33, 18.95], [1.66, 4.99, 18.95], [1.66, 4.99, 21.31], [0.0, 3.33, 21.31], [0.0, 3.33, 23.66], [1.66, 4.99, 23.66], [1.7, 5.0, 25.95], [0.03, 3.39, 26.12], [-0.52, 3.66, 28.39], [2.52, 5.34, 28.93], [-1.66, 1.66, 7.23], [-0.0, 6.65, 7.22], [-0.0, 6.65, 9.56], [-1.67, 1.66, 9.57], [-1.66, 1.66, 11.9], [0.0, 6.65, 11.9], [0.0, 6.65, 14.25], [-1.66, 1.66, 14.25], [-1.66, 1.66, 16.6], [0.0, 6.65, 16.6], [0.0, 6.65, 18.95], [-1.66, 1.66, 18.95], [-1.66, 1.66, 21.31], [0.0, 6.65, 21.31], [0.0, 6.65, 23.66], [-1.66, 1.66, 23.66], [-1.66, 1.66, 25.93], [-0.03, 6.59, 26.12], [0.52, 6.32, 28.39], [-1.67, 1.66, 28.11], [-3.32, 2.49, 41.04], [0.84, 6.65, 41.04], [-0.83, 7.48, 39.15], [-1.66, 1.66, 39.1], [-3.33, 2.49, 37.1], [0.83, 6.65, 37.1], [-0.83, 7.49, 35.07], [-1.66, 1.66, 35.11], [-3.32, 2.49, 33.08], [0.84, 6.65, 33.08], [-0.88, 7.49, 30.82], [-1.66, 1.66, 31.2], [-1.66, 5.82, 41.04], [-0.83, 3.32, 41.04], [-2.49, 4.16, 39.15], [0.0, 4.99, 39.1], [-1.66, 5.82, 37.1], [-0.83, 3.32, 37.1], [-2.49, 4.15, 35.07], [0.0, 4.99, 35.1], [-1.64, 5.81, 33.08], [-0.84, 3.32, 33.08], [-2.49, 4.2, 30.82], [0.0, 4.99, 31.1], [0.0, 0.83, 41.04], [-2.49, 8.31, 41.04], [2.5, 5.82, 39.15], [-4.99, 3.32, 39.1], [-0.0, 0.83, 37.1], [-2.49, 8.32, 37.1], [2.49, 5.82, 35.07], [-4.99, 3.32, 35.1], [-0.0, 0.83, 33.09], [-2.48, 8.34, 33.08], [2.49, 5.77, 30.81], [-4.99, 3.33, 31.1], [1.67, 4.16, 41.04], [-4.15, 4.99, 41.04], [0.83, 2.49, 39.15], [-3.33, 6.65, 39.1], [1.66, 4.16, 37.1], [-4.16, 4.99, 37.1], [0.83, 2.49, 35.07], [-3.33, 6.65, 35.1], [1.64, 4.17, 33.08], [-4.17, 4.96, 33.08], [0.88, 2.49, 30.81], [-3.33, 6.65, 31.29]], "largest_force_eV_per_A": 0.069}, "notes_on_the_results": {"warnings": ["r²SCAN all but closes CdO's gap, so its edges are less sure.", "The Fermi level has reached r²SCAN's own conduction band, whose carriers hold it back, so the barriers are less sure. The edges are read just behind the relaxed atoms.", "A negative barrier's size isn't reliable, since the edges were corrected after the charge had settled, and the k-mesh misses the band's extremum. It means that there is little or no barrier, and that the other is about the gap."]}, "run_times": ["structure search with the learned potential PET-MAD and D3 (148 atoms): 197 s on 16 vCPUs (Intel Xeon).", "r²SCAN+rVV10 potentials and edges of a bulk crystal in our DFT code (2 atoms): 6 s on 16 vCPUs (AMD EPYC).", "HSE06 band edges of a bulk crystal in our DFT code (2 atoms): 5 s on 16 vCPUs (AMD EPYC).", "r²SCAN+rVV10 relaxation of a slab in our DFT code, 5 runs (48 to 148 atoms): 54 to 772 s each on 16 vCPUs (AMD EPYC).", "r²SCAN+rVV10 single point of a slab in our DFT code, 5 runs (48 to 148 atoms): 18 to 426 s each on 16 vCPUs (AMD EPYC)."]}